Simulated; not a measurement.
{"material": "amorphous Si₅₄La₄₆ oxynitride with 39% N", "family": "silicate, aluminate and oxynitride glasses", "design": {"Al": 0, "Mg": 0, "Sr": 0, "La": 46, "Y": 0, "Sc": 0, "Ta": 0, "Ti": 0, "nitrogen": 39}, "nominal_atomic_percent": {"Si": 21.76, "La": 18.54, "O": 36.41, "N": 23.28}, "method": "One small cell of this glass, which a learned potential quenched from the melt. r²SCAN in the DFT code relaxed the atoms without spin, in a cell whose volume the potential had set, and HSE06 was run on the result. A gap lies between a cell's highest filled and lowest empty levels at Γ, so tail and defect states count. The formation energy is from the elements' crystals and O₂ and N₂ molecules, with no correction. The quench is many orders of magnitude faster than any real melt's, and the glass has no hydrogen or pores, so a deposited film may be denser or lighter. This composition may crystallise, unmix or lose nitrogen when it is really melted.", "check_against_measurements": "None of these values has been checked against measurements.", "atoms_in_the_cell": {"La": 15, "N": 19, "O": 30, "Si": 18}, "shows_crystalline_order": false, "formation_energy_ev_per_atom": -2.542, "r2scan_gap_ev": 2.692, "hse06_gap_ev": 3.663, "relaxation": {"converged": true, "steps": 8, "energy_change_ev": -0.183, "largest_force_left_ev_per_angstrom": 0.042}, "structure_from_the_learned_potential": {"cubic_cell_side_angstrom": 10.548, "positions_angstrom": {"La": [[9.631, 2.892, 8.424], [3.838, 10.086, 9.215], [7.248, 5.212, 10.203], [2.777, 0.185, 2.283], [3.055, 2.273, 6.387], [9.687, 4.081, 4.311], [5.654, 5.016, 6.391], [0.751, 5.027, 0.703], [8.032, 9.775, 7.713], [3.022, 6.237, 4.178], [9.387, 0.148, 4.272], [5.885, 8.972, 4.376], [6.46, 0.89, 1.134], [1.669, 5.64, 7.831], [3.891, 3.318, 10.303]], "N": [[1.415, 7.098, 2.171], [8.318, 5.806, 5.46], [0.113, 8.558, 9.644], [6.741, 8.679, 1.843], [3.327, 2.214, 3.846], [5.595, 2.463, 5.359], [5.772, 3.005, 2.434], [4.996, 5.273, 9.038], [9.964, 0.489, 8.682], [10.531, 9.802, 6.269], [1.756, 2.655, 1.534], [5.923, 5.814, 1.536], [4.761, 7.174, 5.702], [10.122, 5.681, 9.367], [4.081, 7.787, 2.364], [7.424, 1.89, 7.514], [9.217, 7.264, 7.367], [8.16, 7.515, 10.164], [10.544, 7.52, 4.618]], "O": [[3.58, 7.559, 8.251], [10.018, 1.8, 2.749], [4.48, 9.618, 6.822], [8.68, 10.065, 0.389], [5.273, 0.512, 3.279], [4.232, 1.003, 0.509], [7.18, 0.158, 5.559], [3.152, 4.6, 6.35], [2.639, 9.117, 0.555], [0.54, 1.913, 6.692], [2.133, 0.32, 7.854], [3.545, 4.488, 2.179], [5.152, 7.771, 10.354], [8.392, 2.27, 4.992], [5.114, 5.134, 4.077], [1.95, 3.934, 9.225], [2.259, 8.066, 6.058], [10.266, 4.631, 6.757], [1.423, 9.769, 4.031], [6.543, 2.701, 9.992], [0.528, 0.465, 0.657], [7.799, 4.726, 7.908], [4.634, 2.039, 8.294], [1.491, 4.266, 3.782], [2.919, 6.518, 0.002], [9.735, 5.743, 2.557], [8.106, 8.562, 5.095], [9.425, 8.378, 2.196], [9.887, 2.95, 0.327], [6.273, 0.188, 9.223]], "Si": [[10.42, 7.213, 2.848], [5.536, 7.496, 1.463], [0.984, 8.842, 5.292], [5.066, 2.123, 3.759], [9.615, 7.315, 9.218], [2.498, 3.331, 2.899], [5.268, 4.626, 2.552], [9.042, 7.348, 5.558], [7.066, 1.781, 5.857], [4.265, 6.659, 9.527], [2.728, 7.671, 1.285], [10.2, 10.091, 10.096], [0.571, 0.403, 7.395], [8.229, 8.527, 0.99], [6.223, 1.766, 8.666], [0.208, 1.971, 1.302], [8.91, 5.557, 7.067], [3.857, 8.152, 6.682]]}}, "structure_relaxed_by_dft": {"cubic_cell_side_angstrom": 10.548, "positions_angstrom": {"La": [[9.639, 2.929, 8.451], [3.843, 10.087, 9.21], [7.285, 5.167, 10.225], [2.811, 0.21, 2.277], [3.061, 2.272, 6.371], [9.682, 4.071, 4.28], [5.634, 5.023, 6.397], [0.794, 5.032, 0.734], [8.097, 9.748, 7.71], [3.01, 6.234, 4.173], [9.353, 0.101, 4.249], [5.866, 8.948, 4.385], [6.481, 0.918, 1.14], [1.623, 5.674, 7.835], [3.886, 3.343, 10.254]], "N": [[1.411, 7.116, 2.169], [8.299, 5.797, 5.415], [0.073, 8.575, 9.592], [6.739, 8.685, 1.84], [3.359, 2.233, 3.842], [5.615, 2.476, 5.367], [5.815, 3.026, 2.451], [4.998, 5.297, 9.021], [9.963, 0.521, 8.7], [10.536, 9.819, 6.287], [1.764, 2.599, 1.553], [5.921, 5.825, 1.518], [4.762, 7.205, 5.712], [10.157, 5.657, 9.423], [4.085, 7.799, 2.374], [7.444, 1.855, 7.502], [9.234, 7.209, 7.372], [8.169, 7.454, 10.206], [10.516, 7.569, 4.608]], "O": [[3.568, 7.599, 8.269], [9.979, 1.767, 2.737], [4.388, 9.654, 6.771], [8.665, 10.042, 0.375], [5.297, 0.529, 3.289], [4.251, 0.989, 0.513], [7.192, 0.159, 5.523], [3.124, 4.594, 6.346], [2.646, 9.137, 0.548], [0.528, 1.932, 6.694], [2.123, 0.349, 7.88], [3.54, 4.47, 2.155], [5.144, 7.818, 10.351], [8.405, 2.257, 4.976], [5.091, 5.15, 4.062], [1.946, 3.928, 9.205], [2.224, 8.016, 6.091], [10.236, 4.612, 6.746], [1.523, 9.765, 4.091], [6.55, 2.679, 9.971], [0.515, 0.434, 0.672], [7.795, 4.725, 7.888], [4.651, 2.019, 8.274], [1.478, 4.262, 3.748], [2.934, 6.529, 0.021], [9.738, 5.763, 2.562], [8.071, 8.563, 5.179], [9.414, 8.39, 2.206], [9.882, 2.918, 0.338], [6.289, 0.163, 9.21]], "Si": [[10.418, 7.232, 2.843], [5.53, 7.513, 1.456], [0.989, 8.844, 5.315], [5.089, 2.142, 3.768], [9.624, 7.276, 9.262], [2.503, 3.324, 2.895], [5.274, 4.64, 2.541], [9.03, 7.338, 5.559], [7.082, 1.778, 5.846], [4.273, 6.686, 9.529], [2.722, 7.702, 1.294], [10.188, 10.09, 10.099], [0.571, 0.437, 7.408], [8.221, 8.514, 0.992], [6.236, 1.733, 8.653], [0.206, 1.944, 1.31], [8.882, 5.539, 7.018], [3.829, 8.157, 6.685]]}}, "run_times": ["a learned potential's quench at 7 K/ps in LAMMPS, 4 melts to a run, 4 runs (397 to 402 atoms): 4,176 to 4,392 s each on 4 vCPUs (AMD EPYC).", "a learned potential's quench of 6 small cells in LAMMPS (82 atoms): 192 s on 4 vCPUs (AMD EPYC).", "r²SCAN relaxation, 6 runs (79 to 82 atoms): 43 to 72 s each on 16 vCPUs (Intel Xeon).", "r²SCAN single point, 6 runs (79 to 82 atoms): 9 to 13 s each on 16 vCPUs (Intel Xeon).", "HSE06 single point, 6 runs (79 to 82 atoms): 23 to 42 s each on 16 vCPUs (Intel Xeon)."]}